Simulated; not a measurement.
{"film": "amorphous In–Ga–Zn oxide (In:Ga:Zn = 10:1:1)", "defect": "one added O", "series": "Added O atoms in amorphous In–Ga–Zn oxide (In:Ga:Zn = 10:1:1), from site to site", "method": "Plane-wave PAW DFT in our DFT code, at the one k-point (¼, ¼, ¼) and at the film's own fixed lattice. r²SCAN found the structures, with the middle of a smooth cutoff at 330 eV in the searches and then at 540 eV. HSE06, DD-PBE0 and HISS are single points at those structures, at 510 eV. DD-PBE0 has 1/ε∞ = 0.25 of exact exchange, by the film's calculated ε∞, and HISS is a double range-separated hybrid. An even number of electrons was relaxed without spin, and then tested for a lower magnetic state in r²SCAN, but in the hybrids only at a peroxide's saddles with a narrow gap. \"HSE06, relaxed\" is no single point, but has each structure converged again in HSE06. At each charge DFT relaxed starting structures about the site. Where a first round of those gave a form of the wanted sort, with an even number of electrons, a learned potential proposed more. The lowest form of that sort was taken, which needn't be the lowest in the cell. Where hops were searched, it then settled, step by step, into any lower minimum that it reaches with its charge kept, either over less than 0.2 eV or, if that minimum is no hop away, by a way no higher than its lowest hop. The film wasn't annealed about it. At −2 the added O is an oxide ion like the rest, and is taken to be the one that is left over when all O are matched to the perfect film's sites by the least movement. At 0 two O are bonded, as a peroxide. The first starts lay within about 3.5 Å of the chosen O, and were followed wherever they relaxed to. The charge −1, which has one hole within 4.2 Å of the added O, was searched from their forms. A single hole counts as trapped if two atoms have at least 0.45 of its spin in r²SCAN, by Hirshfeld's moments. r²SCAN tends to spread a hole, and to distort the film too little about it. It may find none where a hybrid would, and the hybrids' single points may bind one too weakly. That, or a missed form, would make the correlation energy U too low. So a hole was also relaxed in HSE06 directly, with the metals pushed back from one O near the defect, and the spin set there. It began from r²SCAN's lowest minimum, or from the form with no hole, and r²SCAN's starts may include its result. In \"HSE06, relaxed\", levels and comparisons between sites take the lower of the two forms, unless that hole went over 4.2 Å away. Where it's over 0.1 eV the lower, those comparisons leave out the other methods' values that involve this charge, as a film's means always do. They leave out those values in every method where HSE06's hole didn't stay at the defect, and r²SCAN's lies over 0.2 eV above one that spread or went elsewhere. A hop moves the defect by over 1.5 Å, or changes which anions are bonded to each other. It keeps its charge all the way, and in r²SCAN has a barrier back of at least 0.15 eV. Ways on which the charge leaves for a band weren't aimed at, and don't count. An oxide ion often moves by pushing on the next, so any O within 3 Å of it may make that move. But where the spare's own place moves no more than 1.5 Å, it's called a rearrangement, and isn't ranked among the ion's hops. A peroxide's paths were searched without spin, so a lower one on which its two holes part would be missed. A hop's barrier is r²SCAN's highest saddle over the start, with no zero-point energy or correction for images. Where it has several, those within 0.1 eV of that one were tested too, and some lower ones, as where its prefactor is large. So was every saddle at which a peroxide's bond is over 1.6 Å long, or shared with a third O, as the hybrids raise those. Its rate adds the waiting time over any of them that lengthens the wait by a quarter or more in some method. An untested one may still be the slowest. A rate is along that one way, and counts no time in any minimum but the start. A hop's end may fall further. A single hop may be undone, so these aren't the activation energies of diffusion. Climbing-image nudged elastic bands (NEBs) ran towards the likeliest neighbouring minima. A saddle was sought at each hump, and any that converged was relaxed down both sides, until saddles, or NEBs with no hump, joined the two ends, or a few rounds had run. The lowest hops found are given, with each sort of end in turn. Rates are from harmonic transition-state theory with quantum modes and no thermal expansion, times Skodje and Truhlar's tunnelling factor for a parabolic barrier. A prefactor is one saddle's rate divided by exp(−barrier/kT), so it includes the zero-point energy, which the barrier leaves out. Every method's rate has r²SCAN's prefactor, in which any other mode within 15 cm⁻¹ of zero counts as 15. The modes are the whole cell's, at the lower cutoff. Structures and charges are r²SCAN's. A way that was still unjoined after a few rounds of NEBs was dropped, unless those put it under every joined hop, in which case more were run. In, Ga and Zn count as bonded to O, F or N within 2.65, 2.35 and 2.5 Å, and to Cl within 0.35 more. Two anions are bonded within 2.1 Å, or 2.3 with Cl. A metal's count of O leaves out an added O₂. Its bond to O is broken or made if it passes that length by 0.15 Å on both sides.", "film's_making": "The film is modelled by 7 cubic, periodic and stoichiometric cells of 177 atoms, with no surface and no hydrogen of their own. A learned potential cooled each from a melt, at 30 K/ps from 1,900 to 700 K, at no pressure. Most compositions were cooled more slowly, but those like this one then tend to crystallise. 1 more of this film's cells was dropped for beginning to crystallise. r²SCAN relaxed the cells to zero pressure, though a cube keeps a shear stress of about 1 GPa, and aged them: it put a vacancy (neutral, and +2) or a proton at each O, or a hydride beside each metal atom, relaxed, undid that and relaxed again, and kept any form that was over 0.04 eV lower with no O–O or metal–metal bond. A wider search can still find lower ones. A sputtered or ALD film isn't made so, and its structure may differ.", "known_errors": "At 14 sites of seven such defects in two compositions, r²SCAN's search was repeated with about twice the starts and paths. Two, of F and Cl in an O's place, found lower starts and hadn't ended. Of the others' 14 lowest barriers, eight stayed within 0.05 eV, and six fell, by 3 to 23%, so a lower hop is often missed. Converged again in cells four times as large, in r²SCAN at the lower cutoff, 13 barriers moved by 0.06 eV (root mean square; 4% of their mean), and one of them by about 20%. Another, which moves 26 atoms, didn't converge there. At the same structures, 94 r²SCAN barriers, none of them O₂'s, differed in VASP by 0.05 eV (root mean square; 4% of their mean), and the oxide ion's by 9%. Against the RPA at the same structures, 131 barriers of F, Cl, N₂ and the oxide ion differed by 8% in r²SCAN, 4% in HSE06, 5% in DD-PBE0 and 14% in HISS (root mean squares, over their mean of 1.3 eV). But 31 of a peroxide were on average 5% under the RPA's in r²SCAN, and 28% over it in HSE06, 33% in DD-PBE0 and 55% in HISS. These defects' prefactors weren't tested, and nor was the harmonic approximation.", "lab_check": "We know of no measured barrier or rate that is surely this defect's, so these values are unchecked.", "cell": {"atoms": "In60 Ga6 Zn6 O105", "side_Å": 13.31, "film's_density_g/cm³": 6.57}, "site": "cell 6, site 122, an O that was chosen at random, apart from its cell's others", "charges": [{"charge": "−2", "start": {"it_is": "an oxide ion", "its_anions": [{"atom": "O", "its_metals_(and_how_many_O_each_has)": "Ga at 1.98 Å (5 O), In at 2.09 Å (5 O), In at 2.19 Å (6 O), In at 2.54 Å (6 O)", "Bader_charge_e": -1.31}]}, "other_charges'_lowest_forms,_with_electrons_at_the_conduction_edge": {"0": {"away_Å": 1.8, "over_this_start,_with_that_move_but_no_barrier_eV": {"r²SCAN": 0.94, "HSE06": 1.23, "DD-PBE0": 1.84, "HISS": 2.13, "HSE06, relaxed": 1.25}}, "−1": {"away_Å": 2.9, "over_this_start,_with_that_move_but_no_barrier_eV": {"r²SCAN": 0.66, "HSE06": 0.91, "DD-PBE0": 1.21, "HISS": 1.27, "HSE06, relaxed": 0.89}}}, "search": "22 relaxations at neighbouring places, 25 NEBs and 16 saddles, some of which may be the same", "hops": [{"hop": "the spare oxide ion moves on", "the_spare's_place_moves,_whichever_O_takes_it,_by_Å": 4.05, "saddles_on_the_way": 3, "film's_change": {"furthest_move": "O by 1.95 Å", "move_over_0.5_Å": "12 O, 1 Ga and 1 In", "bonds_broken": "5 In–O, 2 Ga–O and 1 Zn–O", "bonds_made": "6 In–O, 1 Ga–O and 1 Zn–O"}, "saddle": {"its_unstable_mode_moves_most": "O", "moving_O's_metals": "Ga at 1.78 Å (4 O), In at 2.04 Å (6 O)", "atoms_within_3.5_Å_of_the_moving_O_xyz": "O 0.00 0.00 0.00; Ga 0.18 -1.27 1.23; In -1.39 1.47 -0.28; O 1.79 -0.05 -1.93; In -2.24 -1.45 -0.55; O -2.60 0.25 0.83; O -1.74 -0.20 -2.15; O -0.83 -2.62 0.42; O -0.08 -0.38 2.87; O 1.81 -2.15 0.87; Ga 0.73 1.32 2.57; O 2.29 0.89 1.74; O -0.42 2.49 1.64; O -0.12 2.86 -1.17; In 0.19 -0.78 -3.20; In 1.58 1.99 -2.36; In 3.31 -0.68 0.87", "imaginary_wavenumber_cm⁻¹": 100}, "end": {"it_is": "an oxide ion", "its_anions": [{"atom": "O", "its_metals_(and_how_many_O_each_has)": "Ga at 1.82 Å (4 O), Ga at 2.03 Å (5 O), In at 2.11 Å (6 O)", "Bader_charge_e": -1.31}]}, "end_over_the_start_eV": {"r²SCAN": 0.48, "HSE06": 0.57, "DD-PBE0": 0.58, "HISS": 0.72, "HSE06, relaxed": 0.56}, "barrier_eV": {"r²SCAN": 0.83, "HSE06": 0.9, "DD-PBE0": 0.9, "HISS": 0.99}, "barrier's_range_across_methods": {"eV": 0.16, "percent_of_their_mean": 17}, "zero-point_change_eV": -0.02, "rates": {"100 °C": {"prefactor_THz": 68.0, "log10_of_the_rate_per_second": {"HSE06": 1.7, "DD-PBE0": 1.7, "HISS": 0.5}, "range_in_decades": 1.2}, "250 °C": {"prefactor_THz": 69.0, "log10_of_the_rate_per_second": {"HSE06": 5.2, "DD-PBE0": 5.2, "HISS": 4.3}, "range_in_decades": 0.9}, "400 °C": {"prefactor_THz": 70.0, "log10_of_the_rate_per_second": {"HSE06": 7.1, "DD-PBE0": 7.1, "HISS": 6.4}, "range_in_decades": 0.7}}, "notes": ["At the saddle, in r²SCAN, the highest filled level lies over the conduction edge or within 0.3 eV of it, so in a larger cell the band may take its electrons.", "At the saddle, relaxing in HSE06 led to another structure, with a move of 0.8 Å, so that has no value.", "Much of the cell rearranges on the way, so its barrier and prefactor may depend strongly on the cell's size."]}, {"hop": "the spare oxide ion moves on", "the_spare's_place_moves,_whichever_O_takes_it,_by_Å": 5.71, "saddles_on_the_way": 1, "film's_change": {"furthest_move": "O by 1.61 Å", "move_over_0.5_Å": "13 O, 1 Ga and 1 In", "bonds_broken": "6 In–O and 1 Zn–O", "bonds_made": "7 In–O, 1 Ga–O and 1 Zn–O"}, "saddle": {"its_unstable_mode_moves_most": "O", "moving_O's_metals": "Ga at 1.96 Å (5 O), In at 2.14 Å (4 O), In at 2.44 Å (6 O)", "atoms_within_3.5_Å_of_the_moving_O_xyz": "O 0.00 0.00 0.00; Ga 1.17 -1.55 0.30; In -0.86 0.14 1.96; In -0.55 1.75 -1.62; Ga 1.88 1.37 1.03; O 1.98 -0.43 1.69; O 0.70 2.65 0.13; O 0.43 -2.40 -1.28; In -1.01 -1.40 -2.22; O -2.27 1.91 -0.52; O 0.16 -2.74 1.44; O -2.84 -0.21 1.62; O -0.53 0.26 -3.31; O -2.75 -1.62 -1.16; O 3.16 1.33 -0.27", "imaginary_wavenumber_cm⁻¹": 80}, "end": {"it_is": "an oxide ion", "its_anions": [{"atom": "O", "its_metals_(and_how_many_O_each_has)": "Ga at 1.91 Å (5 O), Ga at 1.99 Å (5 O), In at 2.13 Å (6 O)", "Bader_charge_e": -1.33}]}, "end_over_the_start_eV": {"r²SCAN": 0.83, "HSE06": 1.03, "DD-PBE0": 1.03, "HISS": 1.37, "HSE06, relaxed": 0.99}, "barrier_eV": {"r²SCAN": 1.0, "HSE06": 1.29, "DD-PBE0": 1.29, "HISS": 1.73, "HSE06, relaxed": 1.29}, "barrier's_range_across_methods": {"eV": 0.73, "percent_of_their_mean": 55}, "zero-point_change_eV": -0.14, "rates": {"100 °C": {"prefactor_THz": 7600.0, "log10_of_the_rate_per_second": {"r²SCAN": 2.4, "HSE06": -1.6, "DD-PBE0": -1.6, "HISS": -7.4, "HSE06, relaxed": -1.6}, "range_in_decades": 9.8}, "250 °C": {"prefactor_THz": 4700.0, "log10_of_the_rate_per_second": {"r²SCAN": 6.1, "HSE06": 3.2, "DD-PBE0": 3.2, "HISS": -1.0, "HSE06, relaxed": 3.2}, "range_in_decades": 7.0}, "400 °C": {"prefactor_THz": 3800.0, "log10_of_the_rate_per_second": {"r²SCAN": 8.1, "HSE06": 5.9, "DD-PBE0": 5.9, "HISS": 2.7, "HSE06, relaxed": 5.9}, "range_in_decades": 5.4}}, "notes": ["Its prefactor is unusually large, as the modes are much softer at the saddle. The harmonic rate may be too high.", "Much of the cell rearranges on the way, so its barrier and prefactor may depend strongly on the cell's size."]}], "barriers_of_the_other_hops_that_were_found,_in_r²SCAN_at_the_lower_cutoff_eV": [1.06, 1.13, 1.16], "notes": ["The search also has a saddle that r²SCAN converged from a structure to which HSE06 had carried a higher one.", "r²SCAN's search also met a minimum 0.19 eV under the start, with the defect 6.7 Å away and 16 of the atoms moved by over 0.5 Å. That may be a gain of the film's own.", "In r²SCAN, another charge's lowest form lies under the top of every hop that was found, so it may sooner change its charge. Doing so in place may take more."]}, {"charge": "0", "start": {"it_is": "a peroxide ion", "bonds": ["O–O at 1.516 Å"], "its_anions": [{"atom": "O", "its_metals_(and_how_many_O_each_has)": "In at 2.28 Å (6 O), In at 2.28 Å (6 O)", "Bader_charge_e": -0.7}, {"atom": "O", "its_metals_(and_how_many_O_each_has)": "Ga at 1.92 Å (4 O), In at 2.23 Å (6 O), In at 2.60 Å (6 O)", "Bader_charge_e": -0.76}]}, "other_charges'_lowest_forms,_with_electrons_at_the_conduction_edge": {"−1": {"away_Å": 1.3, "over_this_start,_with_that_move_but_no_barrier_eV": {"r²SCAN": -0.28, "HSE06": -0.32, "DD-PBE0": -0.63, "HISS": -0.86, "HSE06, relaxed": -0.35}}, "−2": {"away_Å": 1.8, "over_this_start,_with_that_move_but_no_barrier_eV": {"r²SCAN": -0.94, "HSE06": -1.23, "DD-PBE0": -1.84, "HISS": -2.13, "HSE06, relaxed": -1.25}}}, "search": "36 relaxations at neighbouring places, 14 NEBs and 16 saddles, some of which may be the same", "hops": [{"hop": "the O–O bond passes to another pair of O", "saddles_on_the_way": 2, "film's_change": {"furthest_move": "O by 2.13 Å", "move_over_0.5_Å": "2 O", "bonds_broken": "1 In–O and 1 Ga–O", "bonds_made": "1 In–O and 1 Ga–O"}, "saddle": {"its_unstable_mode_moves_most": "O", "bonds": ["O–O at 1.866 Å", "O–O at 1.947 Å"], "its_anions": [{"atom": "O", "its_metals_(and_how_many_O_each_has)": "In at 2.21 Å (5 O), In at 2.24 Å (6 O), In at 2.32 Å (6 O), In at 2.38 Å (6 O)", "Bader_charge_e": -1.04}, {"atom": "O", "its_metals_(and_how_many_O_each_has)": "In at 2.21 Å (6 O), In at 2.29 Å (6 O)", "Bader_charge_e": -0.66}, {"atom": "O", "its_metals_(and_how_many_O_each_has)": "Ga at 1.91 Å (4 O), In at 2.11 Å (5 O), In at 2.27 Å (6 O)", "Bader_charge_e": -1.07}], "moving_O's_metals": "In at 2.21 Å (6 O), In at 2.29 Å (6 O)", "atoms_within_3.5_Å_of_the_moving_O_xyz": "O 0.00 0.00 0.00; O -0.06 -0.80 -1.69; O -0.42 0.79 1.73; In 1.35 -1.75 -0.11; In 1.28 1.16 -1.49; Ga -2.16 0.01 1.76; O -2.90 0.24 0.12; In -2.30 -0.82 -1.60; O 2.73 -0.55 -1.02; O 0.23 2.87 -0.73; O 2.45 -0.90 1.78; In 1.07 0.16 3.08; O 0.40 -3.15 0.96; In -0.54 3.03 1.38", "imaginary_wavenumber_cm⁻¹": 295}, "end": {"it_is": "a peroxide ion", "bonds": ["O–O at 1.487 Å"], "its_anions": [{"atom": "O", "its_metals_(and_how_many_O_each_has)": "In at 2.15 Å (6 O), In at 2.20 Å (5 O)", "Bader_charge_e": -0.74}, {"atom": "O", "its_metals_(and_how_many_O_each_has)": "In at 2.15 Å (5 O), In at 2.17 Å (5 O)", "Bader_charge_e": -0.67}]}, "end_over_the_start_eV": {"r²SCAN": 0.28, "HSE06": 0.16, "DD-PBE0": 0.17, "HISS": 0.07, "HSE06, relaxed": 0.16}, "barrier_eV": {"r²SCAN": 0.75, "HSE06": 1.06, "DD-PBE0": 1.08, "HISS": 1.33, "HSE06, relaxed": 1.08}, "barrier's_range_across_methods": {"eV": 0.58, "percent_of_their_mean": 55}, "zero-point_change_eV": -0.03, "rates": {"100 °C": {"prefactor_THz": 3.3, "log10_of_the_rate_per_second": {"r²SCAN": 2.4, "HSE06": -1.8, "DD-PBE0": -2.0, "HISS": -5.5, "HSE06, relaxed": -2.0}, "range_in_decades": 7.9}, "250 °C": {"prefactor_THz": 2.8, "log10_of_the_rate_per_second": {"r²SCAN": 5.2, "HSE06": 2.2, "DD-PBE0": 2.1, "HISS": -0.4, "HSE06, relaxed": 2.1}, "range_in_decades": 5.6}, "400 °C": {"prefactor_THz": 2.6, "log10_of_the_rate_per_second": {"r²SCAN": 6.8, "HSE06": 4.5, "DD-PBE0": 4.3, "HISS": 2.4, "HSE06, relaxed": 4.3}, "range_in_decades": 4.4}}}], "barriers_of_the_other_hops_that_were_found,_in_r²SCAN_at_the_lower_cutoff_eV": [0.9, 1.06, 1.07, 1.27, 1.45, 1.78], "notes": ["In r²SCAN, HSE06, DD-PBE0, HISS and relaxed HSE06, another charge's lowest form lies under the top of every hop that was found, so it may sooner change its charge in a film that has free electrons. Doing so in place may take more."]}], "note_on_the_runs": "A run of rough relaxations has up to four, with the time of all and the steps of the longest.", "run_times": ["rough r²SCAN relaxations of a search, in our DFT code, 15 runs (178 atoms): 587 to 2,094 s each on 4 vCPUs (AMD EPYC, Intel Xeon).", "rough r²SCAN bands, with their saddles and descents, in our DFT code, 39 runs (178 atoms): 170 to 3,299 s each on 4 vCPUs (AMD EPYC, AMD EPYC 9755, Intel Xeon).", "r²SCAN saddle search and single point, in our DFT code, 4 runs (178 atoms): 233 to 613 s each on 8 vCPUs (AMD EPYC, AMD EPYC 9755).", "HSE06 saddle search and single point, in our DFT code, 4 runs (178 atoms): 32 to 105 s each on one H100.", "a rough r²SCAN saddle and its descents, in our DFT code (178 atoms): 399 s on 4 vCPUs (AMD EPYC).", "single points in HSE06, DD-PBE0, HISS, with the search for lower states, in our DFT code, 6 runs (178 atoms): 41 to 47 s each on one H100.", "r²SCAN relaxation and single point, in our DFT code, 3 runs (178 atoms): 202 to 363 s each on 8 vCPUs (AMD EPYC, AMD EPYC 9755).", "HSE06 relaxation and single point, in our DFT code, 3 runs (178 atoms): 24 to 25 s each on one H100.", "the whole cell's rough r²SCAN force constants, by finite differences, in our DFT code, 5 runs (178 atoms): 220 to 242 s each on one H100."]}